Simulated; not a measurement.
{"film": "amorphous In–Zn oxide (In:Zn = 2:1)", "defect": "one Cl in place of an O", "series": "Cl atoms in place of O in amorphous In–Zn oxide (In:Zn = 2:1), from site to site", "method": "Plane-wave PAW DFT in our DFT code, at the one k-point (¼, ¼, ¼) and at the film's own fixed lattice. r²SCAN found the structures, with the middle of a smooth cutoff at 330 eV in the searches and then at 540 eV. HSE06, DD-PBE0 and HISS are single points at those structures, at 510 eV. DD-PBE0 has 1/ε∞ = 0.246 of exact exchange, by the film's calculated ε∞, and HISS is a double range-separated hybrid. An even number of electrons was relaxed without spin, and then tested for a lower magnetic state in r²SCAN, but not in the hybrids. \"HSE06, relaxed\" is no single point, but has each structure converged again in HSE06. At each charge DFT relaxed starting structures about the site. Where a first round of those gave a form of the wanted sort, with an even number of electrons, a learned potential proposed more. The lowest form of that sort was taken, which needn't be the lowest in the cell. Where hops were searched, it then settled, step by step, into any lower minimum that it reaches with its charge kept, either over less than 0.2 eV or, if that minimum is no hop away, by a way no higher than its lowest hop. The film wasn't annealed about it. At +1 it's the ion Cl⁻ at the chosen O's site, or within 2.5 Å of it. At −1, r²SCAN searched for a form that traps two further electrons on metals, of which one lies within 4.2 Å of that site or of the ion. Where there is none, or the level (+1/−1) lies over the conduction edge, it's a shallow donor as far as this search shows, and any such trap is at most metastable. Its starts had the ion at or beside its site, so that form and level are for an ion that has had no time to diffuse away. Parting into a neutral vacancy and a distant ion is often lower, and is estimated apart, where both were calculated. That adds the vacancy's formation energy to that of the added ion that is its cell's lowest in r²SCAN, with no interaction or barrier. Charge 0 wasn't searched, since all three traps of one electron that we tested gave it to the band in a larger cell. A hop moves the defect by over 1.5 Å, or changes which anions are bonded to each other. It keeps its charge all the way, and in r²SCAN has a barrier back of at least 0.15 eV. Ways on which the charge leaves for a band weren't aimed at, and don't count. A move of under 2.5 Å counts only if the ion both loses a metal and gains one. Changing places with an O was hardly searched. A hop may only cross the void that it's in, and leaving that can take several times as much, so the lowest doesn't show how mobile it is. Its hops were aimed at places between the film's atoms. Most leave its own site vacant, though an O may move in. Those by way of a second vacancy, which may be far lower, weren't searched. A hop's barrier is r²SCAN's highest saddle over the start, with no zero-point energy or correction for images. Where it has several, those within 0.1 eV of that one were tested too, and some lower ones, as where its prefactor is large. Its rate adds the waiting time over any of them that lengthens the wait by a quarter or more in some method. An untested one may still be the slowest. A rate is along that one way, and counts no time in any minimum but the start. A hop's end may fall further. A single hop may be undone, so these aren't the activation energies of diffusion. Climbing-image nudged elastic bands (NEBs) ran towards the likeliest neighbouring minima. A saddle was sought at each hump, and any that converged was relaxed down both sides, until saddles, or NEBs with no hump, joined the two ends, or a few rounds had run. The lowest hops found are given, with each sort of end in turn. Rates are from harmonic transition-state theory with quantum modes and no thermal expansion, times Skodje and Truhlar's tunnelling factor for a parabolic barrier. A prefactor is one saddle's rate divided by exp(−barrier/kT), so it includes the zero-point energy, which the barrier leaves out. Every method's rate has r²SCAN's prefactor, in which any other mode within 15 cm⁻¹ of zero counts as 15. The modes are the whole cell's, at the lower cutoff. Structures and charges are r²SCAN's. A way that was still unjoined after a few rounds of NEBs was dropped, unless those put it under every joined hop, in which case more were run. In, Ga and Zn count as bonded to O, F or N within 2.65, 2.35 and 2.5 Å, and to Cl within 0.35 more. Two anions are bonded within 2.1 Å, or 2.3 with Cl. A metal's count of O leaves out an added O₂. Its bond to O is broken or made if it passes that length by 0.15 Å on both sides.", "film's_making": "The film is modelled by 8 cubic, periodic and stoichiometric cells of 168 atoms, with no surface and no hydrogen of their own. A learned potential cooled each from a melt, at 30 K/ps from 1,900 to 700 K, at no pressure. Most compositions were cooled more slowly, but those like this one then tend to crystallise. r²SCAN relaxed the cells to zero pressure, though a cube keeps a shear stress of about 1 GPa, and aged them: it put a vacancy (neutral, and +2) or a proton at each O, or a hydride beside each metal atom, relaxed, undid that and relaxed again, and kept any form that was over 0.04 eV lower with no O–O or metal–metal bond. A wider search can still find lower ones. A sputtered or ALD film isn't made so, and its structure may differ.", "known_errors": "At 14 sites of seven such defects in two compositions, r²SCAN's search was repeated with about twice the starts and paths. Two, of F and Cl in an O's place, found lower starts and hadn't ended. Of the others' 14 lowest barriers, eight stayed within 0.05 eV, and six fell, by 3 to 23%, so a lower hop is often missed. Converged again in cells four times as large, in r²SCAN at the lower cutoff, 13 barriers moved by 0.06 eV (root mean square; 4% of their mean), and one of them by about 20%. Another, which moves 26 atoms, didn't converge there. At the same structures, 94 r²SCAN barriers, none of them O₂'s, differed in VASP by 0.05 eV (root mean square; 4% of their mean), and the oxide ion's by 9%. Against the RPA at the same structures, 131 barriers of F, Cl, N₂ and the oxide ion differed by 8% in r²SCAN, 4% in HSE06, 5% in DD-PBE0 and 14% in HISS (root mean squares, over their mean of 1.3 eV). These defects' prefactors weren't tested, and nor was the harmonic approximation.", "lab_check": "We know of no measured barrier or rate that is surely this defect's, so these values are unchecked.", "cell": {"atoms": "In48 Zn24 O96", "side_Å": 12.98, "film's_density_g/cm³": 6.48}, "site": "cell 5, site 156 (In4), an O that was chosen at random, apart from its cell's others", "charges": [{"charge": "+1", "start": {"it_is": "a chloride ion", "its_anions": [{"atom": "Cl", "its_metals_(and_how_many_O_each_has)": "In at 2.53 Å (5 O), In at 2.59 Å (5 O), In at 2.90 Å (5 O)", "Bader_charge_e": -0.69}]}, "search": "18 relaxations at neighbouring places, 9 NEBs and 8 saddles, some of which may be the same", "hops": [{"hop": "Cl moves to another place", "its_move_Å": 2.32, "its_metals": {"kept": "none", "lost": "In3", "gained": "InZn"}, "from_its_site_at_the_start_and_the_end_Å": [0.8, 2.8], "an_O_ends_within_1_Å_of_where_it_was": false, "saddles_on_the_way": 2, "film's_change": {"furthest_move": "O by 2.40 Å", "move_over_0.5_Å": "7 O, 1 Cl and 1 In", "bonds_broken": "3 In–O and 2 Zn–O", "bonds_made": "6 In–O"}, "saddle": {"its_unstable_mode_moves_most": "O", "its_anions": [{"atom": "Cl", "its_metals_(and_how_many_O_each_has)": "Zn at 2.36 Å (3 O), In at 2.61 Å (5 O), In at 2.90 Å (5 O)", "Bader_charge_e": -0.64}], "moving_O's_metals": "In at 2.00 Å (5 O), In at 2.06 Å (5 O), In at 2.33 Å (6 O)", "atoms_within_3.5_Å_of_the_moving_O_xyz": "O 0.00 0.00 0.00; In 0.52 1.74 0.83; In -0.80 -1.12 -1.54; In -1.67 -0.27 1.59; O -1.92 -1.72 0.17; O 0.01 -1.54 2.33; Cl -0.99 1.72 -2.10; O 1.60 0.77 2.40; O 0.38 -2.86 -0.94; O -1.30 1.86 2.02; Zn -0.30 -2.92 0.97; In 2.13 -1.82 -1.36; O 1.01 -0.74 -2.92; O 2.54 2.20 0.22", "imaginary_wavenumber_cm⁻¹": 38}, "end": {"it_is": "a chloride ion", "its_anions": [{"atom": "Cl", "its_metals_(and_how_many_O_each_has)": "Zn at 2.20 Å (3 O), In at 2.71 Å (5 O)", "Bader_charge_e": -0.64}]}, "end_over_the_start_eV": {"r²SCAN": 0.47, "HSE06": 0.49, "DD-PBE0": 0.49, "HISS": 0.45, "HSE06, relaxed": 0.44}, "barrier_eV": {"r²SCAN": 0.83, "HSE06": 0.79, "DD-PBE0": 0.79, "HISS": 0.73, "HSE06, relaxed": 0.77}, "barrier's_range_across_methods": {"eV": 0.09, "percent_of_their_mean": 12}, "zero-point_change_eV": 0.04, "rates": {"100 °C": {"prefactor_THz": 1.4, "log10_of_the_rate_per_second": {"r²SCAN": 1.0, "HSE06": 1.5, "DD-PBE0": 1.5, "HISS": 2.3, "HSE06, relaxed": 1.7}, "range_in_decades": 1.3}, "250 °C": {"prefactor_THz": 1.8, "log10_of_the_rate_per_second": {"r²SCAN": 4.3, "HSE06": 4.7, "DD-PBE0": 4.6, "HISS": 5.2, "HSE06, relaxed": 4.8}, "range_in_decades": 0.9}, "400 °C": {"prefactor_THz": 1.9, "log10_of_the_rate_per_second": {"r²SCAN": 6.1, "HSE06": 6.4, "DD-PBE0": 6.4, "HISS": 6.8, "HSE06, relaxed": 6.5}, "range_in_decades": 0.7}}}], "barriers_of_the_other_hops_that_were_found,_in_r²SCAN_at_the_lower_cutoff_eV": [2.67]}], "note_on_the_runs": "A run of rough relaxations has up to four, with the time of all and the steps of the longest.", "run_times": ["rough r²SCAN relaxations of a search, in our DFT code, 5 runs (168 atoms): 444 to 1,467 s each on 4 vCPUs (AMD EPYC, AMD EPYC 9755).", "rough r²SCAN bands, with their saddles and descents, in our DFT code, 9 runs (168 atoms): 480 to 4,468 s each on 4 vCPUs (AMD EPYC, AMD EPYC 9755, Intel Xeon).", "r²SCAN saddle search and single point, in our DFT code (168 atoms): 1,738 s on 8 vCPUs (AMD EPYC).", "single points in HSE06, DD-PBE0, HISS, with the search for lower states, in our DFT code (168 atoms): 39 s on one H100.", "HSE06 saddle search and single point, in our DFT code (168 atoms): 43 s on one H100.", "r²SCAN relaxation and single point, in our DFT code (168 atoms): 449 s on 8 vCPUs (Intel Xeon).", "single points in HSE06, DD-PBE0, HISS, with the search for lower states, in our DFT code (168 atoms): 692 s on 16 vCPUs (AMD EPYC).", "HSE06 relaxation and single point, in our DFT code (168 atoms): 508 s on 16 vCPUs (AMD EPYC).", "the whole cell's rough r²SCAN force constants, by finite differences, in our DFT code, 2 runs (168 atoms): 202 to 246 s each on one H100."]}